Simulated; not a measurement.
{"formula": "Rb3RuO5", "space_group": "P3_121", "property": "orbital make-up of the electronic states", "method": {"name": "r²SCAN, with Löwdin's projections of the states", "program": "our DFT code", "known_error": "In our tests on 61 crystals, our DFT code and VASP agreed within 0.05 eV on a centre and 1 point on a share nine times in ten, but another choice of orbitals often changes a share by 10 to 60% of itself, and typically moves a centre by 0.1 eV, or by 0.3 for an early metal's d and 0.7 for a metal's p."}, "notes": ["Our DFT code projects the states on free atoms' orbitals, made orthogonal by Löwdin's method, and our own script averages over energy, so counts and shares are approximate.", "A shell's centre is the mean energy of the middle 80% of its filled states, over all its element's atoms, and its marks are the means around their 10% and 90% points. Its count includes its share of the bonds, so a formally empty shell has one too.", "What a shell has below the lowest energy that is counted, as in the 2s bands of N, O and F, is left out, so its count can be short.", "Energies are from the valence-band top, and states are counted down to −12 eV, or −17 for Rb 4p. A shell may have gaps between its marks, so its centre is a mean and needn't be a level. Weight in a distant band can pull a mark far out, and the centre too.", "The shares of the highest filled and the lowest empty state are means over any states that are degenerate with them. Those within 0.3 eV can differ, since a flatter band nearby can outweigh that state.", "The rest of the states lies in shells that aren't named, such as most elements' outer s, or in no orbital, as between the atoms. Most metals' empty p shells aren't projected on, so their neighbours' counts and shares take in part of that weight.", "These states are calculated without spin–orbit coupling, which would split Rb 4p.", "The remaining notes are on the crystal's structure and ground state.", "r²SCAN can choose the wrong magnetic order, or give one to a crystal that really has none."], "caution": "The crystal's structure or ground state is in some doubt; see the notes after the results.", "values": {"filled_shells": {"Rb 4p": {"electrons_per_atom": 5.9, "centre_eV": -10.36, "lower_mark_eV": -10.8, "upper_mark_eV": -10.1}, "Ru 4d": {"electrons_per_atom": 5.3, "centre_eV": -5.99, "lower_mark_eV": -6.4, "upper_mark_eV": -3.1}, "O 2p": {"electrons_per_atom": 4.9, "centre_eV": -2.94, "lower_mark_eV": -6.1, "upper_mark_eV": -1.2}}, "shares_within_0.3_eV_of_the_valence_band_top_percent": {"O 2p": 58, "Ru 4d": 37, "the rest": 5}, "shares_within_0.3_eV_of_the_conduction_band_bottom_percent": {"O 2p": 55, "Ru 4d": 39, "the rest": 6}, "shares_of_the_highest_filled_state_percent": {"O 2p": 59, "Ru 4d": 36, "the rest": 5}, "shares_of_the_lowest_empty_state_percent": {"O 2p": 54, "Ru 4d": 39, "the rest": 7}, "other_spins_edge_below_the_valence_band_top_eV": 0.05, "other_spins_edge_above_the_conduction_band_bottom_eV": 0.0, "top_and_bottom_have_opposite_spins": true}, "structure": {"cell": {"a": 6.299, "c": 15.083}, "sites": [["Rb", "3a", 0.2842, 0, "1/3"], ["Rb", "6c", 0.0823, 0.3661, 0.9163], ["Ru", "3b", 0.3798, 0, "5/6"], ["O", "3b", 0.6591, 0, "5/6"], ["O", "6c", 0.1559, 0.8492, 0.9192], ["O", "6c", 0.2189, 0.7128, 0.7672]], "relaxed_in": "r²SCAN", "starting_structure": "a guess, made by putting other elements into another crystal's structure, and relaxing or resizing it with learned potentials"}, "ground_state": {"method": "r²SCAN", "program": "our DFT code", "energy_above_hull_meV_per_atom": 0, "magnetic_order": "ferrimagnetic", "kind_of_order_is_decided_in_this_method": false}, "notes_on_the_results": {"notes": ["The highest energy at which Rb 4p holds most of the states is −10.01 eV, and the next band begins 3.40 eV above that.", "The remaining notes are on the crystal's structure and ground state.", "The magnetic order is undecided, since the lowest states are too close to rank with confidence.", "Without a U, the gap in r²SCAN of a compound with moments on an open d shell can be several times too narrow.", "The ground state leaves out spin–orbit coupling, which is strong on Ru, and can change or remove the moments, and with them the order and any gap."]}, "run_times": {"this_property": ["Our DFT code, r²SCAN single point with density of states (27 atoms, 108 k-points, 400-point k-mesh for the density of states, spin-polarised): 3.9 min on 16 vCPUs (AMD EPYC)."]}}